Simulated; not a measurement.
{"series": "Ge in conducting carbides, between the sites", "what_changes": "the host", "about": "These values are gathered from the members' own records, and the series may have further members that aren't given here. A pair of members is compared in the methods that have both. The methods disagree on it if two put it in opposite orders, each by more than any stated margin, and it's otherwise too close to tell if one is within that margin. Signs are counted likewise. A percentage is null where the mean size is within the margin. Agreement between methods doesn't show that they're right.", "quantities": [{"quantity": "the solution energy from the guest's element, in eV", "methods_and_checks": [{"for": ["TiC", "Ti₂AlC", "Ti₃SiC₂", "V₂AlC", "ZrC", "NbC", "Mo₂C", "hexagonal MoC", "HfC", "TaC", "Ta₂AlC", "Ta₂C", "WC", "W₂C"], "about": "Calculated in the DFT code at 0 K, at r²SCAN's structures, which began from a learned potential's search. The other methods are single points. These solution energies haven't been checked against measurements."}, {"for": ["VC"], "about": "The other methods are single points. These solution energies haven't been checked against measurements."}], "members": [{"member": "TiC", "note": "In its lowest form the guest has taken a host atom's site, and pushed that atom out.", "r²SCAN": 6.32, "PBEsol": 5.8, "RPBE": 5.9, "optB86b-vdW": 6.05}, {"member": "Ti₂AlC", "r²SCAN": 0.28, "PBEsol": 0.14, "RPBE": 0.36, "optB86b-vdW": 0.14}, {"member": "Ti₃SiC₂", "note": "In its lowest form the guest has taken a host atom's site, and pushed that atom out.", "r²SCAN": 1.02, "PBEsol": 0.9, "RPBE": 1.07, "optB86b-vdW": 1.1}, {"member": "VC"}, {"member": "V₂AlC", "r²SCAN": 3.63, "PBEsol": 3.37, "RPBE": 3.45, "optB86b-vdW": 3.32}, {"member": "ZrC", "note": "In its lowest form the guest has taken a host atom's site, and pushed that atom out.", "r²SCAN": 5.71, "PBEsol": 5.25, "RPBE": 5.47, "optB86b-vdW": 5.56}, {"member": "NbC", "note": "In its lowest form the guest has taken a host atom's site, and pushed that atom out. Its own record lists a doubt.", "r²SCAN": 7.84, "PBEsol": 7.48, "RPBE": 7.59, "optB86b-vdW": 7.68}, {"member": "Mo₂C", "r²SCAN": 4.9, "PBEsol": 4.74, "RPBE": 4.88, "optB86b-vdW": 4.71}, {"member": "hexagonal MoC", "note": "In its lowest form the guest has taken a host atom's site, and pushed that atom out.", "r²SCAN": 7.19, "PBEsol": 6.73, "RPBE": 7.0, "optB86b-vdW": 6.96}, {"member": "HfC", "note": "In its lowest form the guest has taken a host atom's site, and pushed that atom out.", "r²SCAN": 6.89, "PBEsol": 6.35, "RPBE": 6.56, "optB86b-vdW": 6.64}, {"member": "TaC", "note": "In its lowest form the guest has taken a host atom's site, and pushed that atom out.", "r²SCAN": 9.24, "PBEsol": 8.94, "RPBE": 8.91, "optB86b-vdW": 8.97}, {"member": "Ta₂AlC", "r²SCAN": 2.53, "PBEsol": 2.16, "RPBE": 2.48, "optB86b-vdW": 2.26}, {"member": "Ta₂C", "note": "In its lowest form the guest has taken a host atom's site, and pushed that atom out.", "r²SCAN": 5.01, "PBEsol": 4.35, "RPBE": 4.8, "optB86b-vdW": 4.49}, {"member": "WC", "note": "In its lowest form the guest has taken a host atom's site, and pushed that atom out.", "r²SCAN": 9.1, "PBEsol": 8.57, "RPBE": 8.84, "optB86b-vdW": 8.8}, {"member": "W₂C", "r²SCAN": 5.28, "PBEsol": 4.97, "RPBE": 5.23, "optB86b-vdW": 4.93}]}, {"quantity": "the migration barrier as an interstitial, along the easiest direction, in eV", "methods_and_checks": [{"for": ["TiC", "Ti₂AlC", "Ti₃SiC₂", "V₂AlC", "ZrC", "NbC", "Mo₂C", "hexagonal MoC", "HfC", "TaC", "Ta₂AlC", "Ta₂C", "WC", "W₂C"], "about": "Calculated in the DFT code at 0 K, at r²SCAN's structures, which began from a learned potential's search. The other methods are single points. Interstitials' barriers in compounds haven't been checked against measurements."}, {"for": ["VC"], "about": "The other methods are single points. Interstitials' barriers in compounds haven't been checked against measurements."}], "members": [{"member": "TiC", "note": "In its lowest form the guest has taken a host atom's site, and pushed that atom out.", "r²SCAN": 3.65, "PBEsol": 4.08, "RPBE": 3.72, "optB86b-vdW": 3.83}, {"member": "Ti₂AlC", "r²SCAN": 0.12, "PBEsol": 0.12, "RPBE": 0.16, "optB86b-vdW": 0.17}, {"member": "Ti₃SiC₂", "note": "In its lowest form the guest has taken a host atom's site, and pushed that atom out.", "r²SCAN": 0.56, "PBEsol": 0.56, "RPBE": 0.57, "optB86b-vdW": 0.59}, {"member": "VC"}, {"member": "V₂AlC", "r²SCAN": 0.23, "PBEsol": 0.2, "RPBE": 0.16, "optB86b-vdW": 0.17}, {"member": "ZrC", "note": "In its lowest form the guest has taken a host atom's site, and pushed that atom out.", "r²SCAN": 2.9, "PBEsol": 3.3, "RPBE": 3.01, "optB86b-vdW": 3.07}, {"member": "NbC", "note": "In its lowest form the guest has taken a host atom's site, and pushed that atom out. Its own record lists a doubt.", "r²SCAN": 3.38, "PBEsol": 3.73, "RPBE": 3.38, "optB86b-vdW": 3.49}, {"member": "Mo₂C", "r²SCAN": 1.13, "PBEsol": 1.11, "RPBE": 1.04, "optB86b-vdW": 1.04}, {"member": "hexagonal MoC", "note": "In its lowest form the guest has taken a host atom's site, and pushed that atom out.", "r²SCAN": 1.63, "PBEsol": 1.73, "RPBE": 1.56, "optB86b-vdW": 1.64}, {"member": "HfC", "note": "In its lowest form the guest has taken a host atom's site, and pushed that atom out.", "r²SCAN": 2.88, "PBEsol": 3.26, "RPBE": 2.93, "optB86b-vdW": 3.03}, {"member": "TaC", "note": "In its lowest form the guest has taken a host atom's site, and pushed that atom out.", "r²SCAN": 3.45, "PBEsol": 3.57, "RPBE": 3.41, "optB86b-vdW": 3.48}, {"member": "Ta₂AlC", "r²SCAN": 0.24, "PBEsol": 0.21, "RPBE": 0.17, "optB86b-vdW": 0.19}, {"member": "Ta₂C", "note": "In its lowest form the guest has taken a host atom's site, and pushed that atom out.", "r²SCAN": 3.42, "PBEsol": 3.56, "RPBE": 3.24, "optB86b-vdW": 3.5}, {"member": "WC", "note": "In its lowest form the guest has taken a host atom's site, and pushed that atom out.", "r²SCAN": 1.57, "PBEsol": 1.58, "RPBE": 1.46, "optB86b-vdW": 1.54}, {"member": "W₂C", "r²SCAN": 0.83, "PBEsol": 0.94, "RPBE": 0.79, "optB86b-vdW": 0.85}]}]}